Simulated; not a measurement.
{"property": "binding of a point defect to a dislocation", "host": "Ta", "host_structure": "bcc", "dislocation": "⟨100⟩ edge dislocation", "burgers_vector": "⟨100⟩, 3.28 Å long", "line": "⟨011⟩", "glide_plane": "{011}", "defect": "Al in place of Ta", "series": ["Substitutes for Ta, and its vacancy, at the ⟨100⟩ edge dislocation in Ta, by defect", "Al in place of Ta at the dislocations of Ta, by dislocation", "Substitutional Al at the ⟨100⟩ edge dislocation in bcc elements, by host"], "definition": "The defect's energy in the perfect crystal less that at its best place found at the core, each over the same cell without it, so that a positive value means attraction. The defect is defined by the atoms added and removed, and may take any shape.", "cell": "A periodic cell of 408 atoms, 9.3 Å long along the line, has two straight dislocations of opposite sign. Each lies 19 Å from the nearest other, and the cell was strained to cancel its mean normal stresses across the line, which leaves shear stresses of up to 0.1 GPa. One dislocation takes the defect.", "method": "Plane-wave PAW DFT in our DFT code, at 0 K, with no vibrations or spin–orbit coupling. Every run has a cutoff of 330 eV (the middle of its fade, and below the program's default for many elements), with our DFT code's larger frozen core for Ta, and Gaussian smearing of 0.25 eV. PBEsol relaxed the structures, at its own lattice. The values in r²SCAN and RPBE are single points on those, scaled to each one's own volume. Each supercell's energy follows our DFT code's search for lower electronic states, magnetic ones included. The reference is a perfect supercell of 252 atoms with the same length along the line. Forces are under 0.02 eV/Å, with the atoms over 11 Å across the line from the defect held, on a 1×1×2 k-mesh that is shifted by a quarter step. Half-shifted meshes of 2×2×7 and 3×3×7 in the two cells, run from the same moments with no new search, change PBEsol's binding by +0.02 eV, which is added to each method's value. They also decide between places within 0.08 eV.", "search": "At the core the learned potential PET-MAD made 47 relaxations, from unlike sites and from random leaps. DFT relaxed 4 structures: the lowest of those and some sites picked for their strain or bonding. The perfect crystal was searched likewise, with 1 in DFT.", "known_errors": "This kind of calculation narrowly missed its check against measurements. r²SCAN gave 9 of 13 bindings within a factor of 1.5 (median error 18%), while H in Al, N in Fe, O in Ta and Ag in Al were 36 to 70% too weak. Differences between like cases had 13 of 16 signs right, but a median error of 53%, where 50% was allowed. That covers only the hosts Al, Fe, Ni, Cu, Ag, Ta and W. In a test with embedded-atom potentials, this cell bound a vacancy 25% more strongly in W and 1% more strongly in Fe than a cell over twice as wide. In 5 DFT repeats, a line at least half as long again changed the binding by 0.015 eV (3%) on average. In 11 random cases, a search twice as wide and from another seed changed none by over 0.03 eV (3%). On nine bindings in Al, Cu, Mo and W, eight of them in smaller cells, r²SCAN in VASP differed by 0.012 eV (2%) on average, and by at most 0.035 eV (9%). On 27 in Al, Nb and Ta it differed by 0.029 eV (4%) on average, and most for Fe, whose moments differed too: by 0.12 eV (14%) in Ta, and by 0.23 eV in Nb, where our DFT code found no binding. In 58 tests of r²SCAN, PBEsol and RPBE on small cells, these settings gave forces within 0.5% of those at 600 eV with the default cores.", "binding_energy_eV": {"PBEsol": 1.23, "r²SCAN": 1.31, "RPBE": 1.21}, "agreement": "All find attraction. They span 0.10 eV, or 8% of their mean size.", "second_code": {"about": "r²SCAN single points on the same structures and k-points, in VASP at 520 eV with its own PAW files and from the same starting moments, without the finer meshes' correction.", "binding_eV": {"VASP": 1.32, "our DFT code": 1.29}}, "by_place": {"about": "PBEsol's binding at each unlike place that it relaxed, on the relaxations' mesh, plus the finer meshes' change of the best place's binding. So the other rows can be 0.1 eV off.", "columns": ["x from the core's middle (Å)", "y", "the clean site's volume (% over the crystal's)", "nearest atoms", "binding (eV)"], "rows": [[0.4, -1.2, -9.6, "11 Ta at 2.65–3.10 Å", 1.23], [-1.2, -1.2, -3.0, "11 Ta at 2.64–3.12 Å", 1.17], [-13.6, -0.2, 0.0, "14 Ta at 2.85–3.29 Å", -0.02, "between the dislocations"], [0.8, 1.7, 23.6, "8 Ta at 2.69–3.22 Å", -0.05]]}, "structures_in_PBEsol": {"about": "Of the main states. Atoms are given in Å from the guest, with z along the line, and at the core y normal to {011}. The crystal's nearest neighbours are 2.84 Å apart. A Löwdin charge depends on its basis, and suits only a comparison of the two places.", "clean_core": {"atoms_unlike_the_crystal's_by_common_neighbour_analysis_in_4.64_ang_of_line": {"other": 10}}, "at_the_core": {"ang_from_the_core's_middle": 1.3, "side": "the extra half-plane's (compressed)", "clean_site's_Voronoi_volume_percent_over_the_crystal's": -9.6, "nearest_atoms": "11 Ta at 2.65–3.10 Å", "ang_off_its_site": 0.1, "host_atoms_that_moved_over_0.3_bonds": 0, "Lowdin_charge_e": -0.56, "moment_added_to_the_cell_muB": 0.0, "atoms": ["Al 0.00 0.00 0.00", "Ta 1.60 -2.11 0.00", "Ta -1.61 -2.11 0.00", "Ta -1.38 0.34 -2.27", "Ta -1.38 0.34 2.27", "Ta 0.07 2.68 -0.01", "Ta 1.33 0.44 2.30", "Ta 1.33 0.44 -2.30", "Ta 2.75 0.57 0.00", "Ta -2.77 0.56 0.00", "Ta 0.00 -2.08 2.30", "Ta 0.00 -2.09 -2.30"]}, "in_the_perfect_crystal": {"nearest_atoms": "14 Ta at 2.86–3.27 Å", "ang_off_its_site": 0.0, "host_atoms_that_moved_over_0.3_bonds": 0, "Lowdin_charge_e": -0.57, "moment_added_to_the_cell_muB": 0.0, "atoms": ["Al 0.00 0.00 0.00", "Ta 1.65 0.00 -2.34", "Ta -1.65 -0.01 2.34", "Ta 1.66 2.34 0.00", "Ta 1.65 0.00 2.34", "Ta -1.65 0.00 -2.34", "Ta -1.66 -2.34 0.00", "Ta -1.65 2.34 0.00", "Ta 1.65 -2.34 0.00", "Ta -3.26 0.00 0.00", "Ta 3.26 0.00 0.00", "Ta 0.00 2.31 2.31", "Ta 0.00 -2.31 -2.31", "Ta 0.00 2.31 -2.31", "Ta 0.00 -2.31 2.31"]}}, "run_times": ["PBEsol relaxation of the host alone in the dipole's cell, with a search for lower electronic states, in our DFT code (408 atoms): 94 s on one H100.", "a search of a defect's sites and shapes, with the learned potential PET-MAD, 2 runs (252 to 408 atoms): 109 to 125 s each on 16 vCPUs (AMD EPYC, Intel Xeon).", "PBEsol relaxation of the defect in the dipole's cell, with a search for lower electronic states, in our DFT code, 4 runs (408 atoms): 87 to 91 s each on one H100.", "PBEsol single point of the host alone in the dipole's cell, on a finer mesh, in our DFT code (408 atoms): 31 s on one H100.", "PBEsol single point of the defect in the dipole's cell, on a finer mesh, in our DFT code, 2 runs (408 atoms): 29 to 30 s each on one H100.", "r²SCAN single point of the defect in the dipole's cell, with a search for lower electronic states, in our DFT code (408 atoms): 132 s on one H100.", "r²SCAN single point of the host alone in the dipole's cell, with a search for lower electronic states, in our DFT code (408 atoms): 131 s on one H100.", "RPBE single point of the defect in the dipole's cell, with a search for lower electronic states, in our DFT code (408 atoms): 69 s on one H100.", "RPBE single point of the host alone in the dipole's cell, with a search for lower electronic states, in our DFT code (408 atoms): 87 s on one H100.", "PBEsol relaxation of the host alone in the perfect supercell, with a search for lower electronic states, in our DFT code (252 atoms): 33 s on one H100.", "PBEsol relaxation of the defect in the perfect supercell, with a search for lower electronic states, in our DFT code (252 atoms): 34 s on one H100.", "PBEsol single point of the host alone in the perfect supercell, on a finer mesh, in our DFT code (252 atoms): 27 s on one H100.", "PBEsol single point of the defect in the perfect supercell, on a finer mesh, in our DFT code (252 atoms): 23 s on one H100.", "r²SCAN single point of the defect in the perfect supercell, with a search for lower electronic states, in our DFT code (252 atoms): 53 s on one H100.", "r²SCAN single point of the host alone in the perfect supercell, with a search for lower electronic states, in our DFT code (252 atoms): 57 s on one H100.", "RPBE single point of the defect in the perfect supercell, with a search for lower electronic states, in our DFT code (252 atoms): 32 s on one H100.", "RPBE single point of the host alone in the perfect supercell, with a search for lower electronic states, in our DFT code (252 atoms): 38 s on one H100."]}